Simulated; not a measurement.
{"property": "nucleation of a metal on a surface: a small cluster, flat against heaped", "metal": "Fe", "atoms": 3, "substrate": "Si(111), with one CH₃ on each top Si atom", "series": ["Fe clusters on Si(111), with one CH₃ on each top Si atom, by the number of atoms", "Clusters of 3 atoms on Si(111), with one CH₃ on each top Si atom, by the metal", "Clusters of 3 Fe atoms, by the substrate"], "slab": "The slab was cut from the bulk crystal, with 3 bilayers and an H-capped back. The lowest bilayer and its H are held. Its cell has 99 atoms. A cluster on top may be only metastable, and bindings can't be compared between metals here.", "method": "Plane-wave PAW DFT, with a dipole correction, a 2×2 k-mesh and 0.03 eV of Gaussian smearing, from which the energies are extrapolated to none. r²SCAN+rVV10 (cutoff 510 eV) chose the structures. PBEsol (510 eV) and rev-vdW-DF2 (510 eV) relaxed those again wherever they give a value, with no wider search. All are on r²SCAN+rVV10's lattice. In the DFT code each final energy had a search for lower electronic states with collinear spins, which doesn't try every magnetic order. There is no spin–orbit, zero-point or thermal term, and no vibrations were calculated. The free atom is in each method's lowest state, which needn't be the real atom's.", "search": "The learned potentials PET-MAD-S v1.6.0 and PET-OMat-S v1.0.0 (with D3) and a third one relaxed 454 random, grown and altered starts, some of them as deep as the lone adatom, and any that split or came within 4.3 Å of its periodic image was dropped. r²SCAN+rVV10 at 450 eV on a 1×1 k-mesh shifted off Γ began to relax 20 of their low structures, and went on with 12, of which 5 had the full settings. A potential also chose some of the relaxations' steps, but every structure here ends on DFT's own forces (at most 0.06 eV/Å, or 0.08 in the other relaxed methods). The lone adatom was relaxed from a structure that another search had found.", "definitions": "A cluster is heaped if an atom sits on top of others, or stands over 1.2 Å above one and clearly further from the slab, so an upright one counts. Any other is called flat, and can be tilted, puckered or even three-dimensional. Either may be a saddle. One under which a bond of the slab has parted counts apart, as reacted. Reactions, alloying and defects weren't searched for. But for their difference, the energies are of the lower of flat and heaped, and a positive binding is a gain.", "known_errors": "This method missed our own marks against measurements. In r²SCAN+rVV10, dimers' binding on metals had a median error of 47% (0.09 eV; always guessing the measured median gives 34%), too strong in 6 of 14, with the right sign in 10 of 11 changes over 0.1 eV. Lone atoms' binding, nearly all on metals, had a median error of 26% (0.53 eV; always guessing the measured median gives 15%), too strong in 21 of 26, with the right sign in 48 of 62 changes over 0.1 eV. Whether the flat cluster of six is the lower gave the observed wetting in 50 of 59 pairs, and wrongly said 'wets' in 9 and 'does not wet' in 0, while guessing that metals alone are wetted gets 50. No nitride, silica or passivated face was among these. A search of twice the effort from another seed, on 25 random pairs of this sort, ended over 0.1 eV lower for 8 of 129 structures and as much higher for 1 (by at most 1.2 eV, or 11% of that one's binding against free atoms). It found 6 forms that the first hadn't, and missed 3. With a denser mesh (and a metal one layer thicker) or a wider sheet, the binding per atom of 12 clusters of four against free atoms moved by at most 0.09 eV (2%). Heaped less flat moved by at most 0.11 eV (10% of its mean size), but for one case whose new search missed the lowest heap, by 2.0 eV.", "doubts": ["Some of these results are doubtful; see the notes after them."], "note": "Its flat form's atoms differ in height by 0.9 Å, so that form isn't a level layer.", "energies_eV": {"heaped less flat, for the whole cluster (positive if flat is lower)": {"r²SCAN+rVV10": 2.21, "PBEsol": 1.72, "rev-vdW-DF2": 1.47}, "binding per atom, against lone adatoms": {"r²SCAN+rVV10": 0.1, "PBEsol": 0.28, "rev-vdW-DF2": 0.21}, "binding of the last atom, against a lone adatom": {"r²SCAN+rVV10": 0.19, "PBEsol": 0.69, "rev-vdW-DF2": 0.5}, "energy per atom over the bulk metal": {"r²SCAN+rVV10": 1.52, "PBEsol": 1.0, "rev-vdW-DF2": 1.44}, "binding per atom, against free atoms": {"r²SCAN+rVV10": 3.36, "PBEsol": 4.65, "rev-vdW-DF2": 3.59}}, "agreement_on_the_sign": {"heaped less flat, for the whole cluster (positive if flat is lower)": "all 3 methods agree", "binding per atom, against lone adatoms": "all 3 methods agree"}, "changes_of_form": ["The methods' values for the heaped cluster are of unlike magnetic states, whose atoms' moments sum to 5.9 μB in r²SCAN+rVV10, 2.2 μB in PBEsol and 2.3 μB in rev-vdW-DF2."], "reacted_over_the_lowest_intact_in_r²SCAN+rVV10_eV": 2.24, "structures_in_r²SCAN+rVV10": {"surface_cell_ang": [[11.53, 0.0], [-5.77, 9.99]], "flat": {"shape": "planar", "raised_atoms": 0, "distances_between_neighbours_ang": [2.58, 2.58], "each_atom's_nearest_in_the_slab_ang": ["Si 2.35, Si 2.35, Si 2.44, Si 2.45, Si 2.59", "Si 2.31, Si 2.37, Si 2.42, Si 2.45, Si 2.64", "Si 2.31, Si 2.37, Si 2.42, Si 2.45, Si 2.63"], "heights_over_the_clean_slab's_highest_atom_but_H_ang": [-3.39, -4.34, -4.34], "largest_move_of_a_slab_atom_but_H_ang": 0.11, "atoms'_Hirshfeld_moments_muB": [-1.9, 1.9, 1.9], "moment_of_the_cell_muB": 2.0, "highest_filled_and_lowest_empty_level_on_the_mesh_from_the_vacuum_eV": [-3.22, -2.87], "binding_within_the_cluster_lifted_off_and_frozen_eV": 2.93, "binding_of_that_frozen_cluster_to_the_slab_eV": 7.15, "distance_to_its_periodic_image_ang": 7.6, "atoms_from_its_middle_ang": ["Fe 0.78 0.45 0.63", "Fe -1.38 1.49 -0.32", "Fe 0.60 -1.94 -0.32"], "nearest_slab_atoms_ang": ["Si -3.26 2.62 -1.04", "Si 0.64 -4.14 -1.04", "Si 2.66 -0.75 1.36", "Si 0.68 2.68 1.36", "Si -1.32 -0.76 -1.06", "Si 0.65 2.62 -1.01", "Si 2.59 -0.75 -1.01", "Si 0.64 0.37 -1.80", "Si -1.25 1.52 2.13", "Si -1.26 -0.72 1.32", "Si 0.69 -1.84 2.13", "Si 2.59 1.50 2.14", "Si -1.29 -3.00 -1.81", "Si -3.24 0.38 -1.81", "Si -1.30 3.71 -1.80", "Si 2.56 -2.98 -1.81", "Si -3.19 2.61 1.33", "Si 0.66 -4.07 1.33"]}, "heaped": {"shape": "planar", "raised_atoms": 1, "distances_between_neighbours_ang": [2.54, 3.14], "each_atom's_nearest_in_the_slab_ang": ["Si 2.34, Si 2.37, Si 2.42, Si 2.52, Si 2.56, Si 2.62", "H 1.95, H 1.95, Si 2.18, C 2.29, C 2.38, Si 2.38, Si 2.39", "Si 2.23, Si 2.24, Si 2.32, Si 2.35, Si 2.37, Si 2.38"], "heights_over_the_clean_slab's_highest_atom_but_H_ang": [-3.29, -0.83, -1.96], "largest_move_of_a_slab_atom_but_H_ang": 0.63, "bader_charge_e": 0.15, "atoms'_Hirshfeld_moments_muB": [2.1, 2.3, 1.4], "moment_of_the_cell_muB": 6.0, "highest_filled_and_lowest_empty_level_on_the_mesh_from_the_vacuum_eV": [-3.01, -2.61], "binding_within_the_cluster_lifted_off_and_frozen_eV": 2.43, "binding_of_that_frozen_cluster_to_the_slab_eV": 5.44, "distance_to_its_periodic_image_ang": 7.8, "atoms_from_its_middle_ang": ["Fe 0.65 -1.75 -1.26", "Fe 0.59 0.19 1.20", "Fe -1.23 1.56 0.06"], "nearest_slab_atoms_ang": ["H 1.92 0.04 2.61", "H -0.42 -0.49 2.72", "Si 0.49 0.56 -0.95", "Si 0.67 2.63 0.55", "C 2.54 -0.68 2.02", "Si -1.27 3.79 -0.59", "Si -3.25 2.75 0.22", "Si -3.20 0.44 -0.63", "Si 2.60 -2.95 -0.64", "C -1.26 -0.96 2.14", "Si 2.49 -0.64 0.05", "Si -1.32 -0.81 0.18", "Si -1.35 -2.99 -0.68", "Si 0.65 -1.89 -3.82", "Si 0.64 -4.04 0.10", "H 0.48 2.19 3.04", "H 2.34 -1.67 2.42", "Si 2.58 -2.97 -3.00", "Si 0.66 0.36 -3.21", "H -2.31 2.56 2.54", "Si -1.31 -2.95 -3.02", "C 0.88 3.01 2.43", "H -2.15 -0.45 2.53", "C -3.32 2.66 2.14", "H -1.27 -2.00 2.47", "H 3.56 -0.38 2.30"]}, "reacted": {"shape": "planar", "distances_between_neighbours_ang": [2.2, 2.38, 2.41], "each_atom's_nearest_in_the_slab_ang": ["Si 2.30, Si 2.33, Si 2.34, Si 2.36, Si 2.37, Si 2.38", "H 2.10, H 2.21, C 2.28, Si 2.42, Si 2.43, C 2.47, Si 2.48", "C 2.09, H 2.17, Si 2.38"], "heights_over_the_clean_slab's_highest_atom_but_H_ang": [-2.31, -0.43, -0.21], "slab_bonds_parted": {"C–Si": 1}, "largest_move_of_a_slab_atom_but_H_ang": 1.99, "atoms'_Hirshfeld_moments_muB": [1.8, 2.7, 3.0], "moment_of_the_cell_muB": 8.0, "highest_filled_and_lowest_empty_level_on_the_mesh_from_the_vacuum_eV": [-3.14, -2.71], "distance_to_its_periodic_image_ang": 9.3, "atoms_from_its_middle_ang": ["Fe -0.35 -0.36 -1.33", "Fe -0.42 1.10 0.55", "Fe 0.77 -0.74 0.78"], "nearest_slab_atoms_ang": ["C 0.36 0.30 2.54", "H -2.09 1.26 1.82", "H 0.58 -2.73 1.62", "H 0.13 1.37 2.67", "Si 1.59 -1.55 -1.72", "Si -0.33 1.93 -1.72", "Si -2.34 -1.54 -1.67", "Si 1.64 0.81 -0.81", "Si -0.38 -2.68 -0.83", "Si -2.41 0.69 -0.77", "H -1.10 3.28 1.36", "H 1.39 0.23 2.93", "C -2.78 0.71 1.14", "C -0.38 -2.92 1.10", "H 3.12 -1.57 1.37", "H -1.15 -2.33 1.59", "H -0.30 -0.24 3.22", "H -2.84 -0.30 1.54", "C -0.40 4.04 0.99", "H 0.59 3.83 1.39", "C 3.49 -2.54 1.01", "Si -0.39 4.10 -0.92"]}}, "lone_adatom": {"binding_against_the_free_atom_eV": {"r²SCAN+rVV10": 3.26, "PBEsol": 4.38, "rev-vdW-DF2": 3.39}, "in_r²SCAN+rVV10": {"each_atom's_nearest_in_the_slab_ang": ["Si 2.38, Si 2.38, Si 2.38, Si 2.40, Si 2.71, Si 2.72"], "heights_over_the_clean_slab's_highest_atom_but_H_ang": [-4.28], "largest_move_of_a_slab_atom_but_H_ang": 0.03, "bader_charge_e": 0.22, "atoms'_Hirshfeld_moments_muB": [1.9], "moment_of_the_cell_muB": 2.0, "highest_filled_and_lowest_empty_level_on_the_mesh_from_the_vacuum_eV": [-3.6, -2.9]}}, "free_atom's_unpaired_electrons": {"r²SCAN+rVV10": 4.0, "PBEsol": 4.0, "rev-vdW-DF2": 4.0, "HSE06+D3(BJ)": 4.0}, "bulk_metal_cohesive_energy_eV": {"r²SCAN+rVV10": 4.88, "PBEsol": 5.66, "rev-vdW-DF2": 5.03}, "clean_slab_in_r²SCAN+rVV10": {"band_edges_from_the_vacuum_on_a_3x3_mesh_through_Gamma_eV": [-3.96, -2.72]}, "other_runs": "Those of the lone adatom, the clean slab and the other references are in this pair's record of two atoms, and each smaller cluster's in its own.", "notes_on_the_results": {"doubts": ["The lone adatom lies 4.3 Å below the slab's highest atom but H, and so in the surface or a hollow of it.", "An atom of the flat cluster of 2 lies 4.3 Å below the slab's highest atom but H, and so in the surface or a hollow of it.", "An atom of the heaped cluster of 2 lies 3.7 Å below the slab's highest atom but H, and so in the surface or a hollow of it.", "An atom of the flat cluster lies 4.3 Å below the slab's highest atom but H, and so in the surface or a hollow of it.", "An atom of the heaped cluster lies 3.3 Å below the slab's highest atom but H, and so in the surface or a hollow of it.", "The cluster that the energies use lies wholly beneath the slab's top layer, so they say nothing of how the metal binds to this surface or wets it.", "The flat cluster lies down in the surface or beneath it, and the heaped one higher, so heaped less flat compares two places, and isn't a preference of shape."]}, "run_times": ["relaxations with a learned potential, and not DFT, 4 runs (102 atoms): 1 to 9 s each on one shared H100.", "search for a cluster's structures on the learned potential PET-MAD-S v1.6.0 (102 atoms): 668 s on 8 vCPUs (Intel Xeon).", "search for a cluster's structures on the learned potential PET-OMat-S v1.0.0 (102 atoms): 873 s on 8 vCPUs (AMD EPYC).", "r²SCAN+rVV10 points of a first look at a cluster, in the DFT code, 2 runs (102 atoms): 12 to 15 s each on one H100.", "r²SCAN+rVV10 points of a first look at a cluster (first steps chosen on PET-MAD-S v1.6.0, corrected to them), in the DFT code, 10 runs (102 atoms): 19 to 25 s each on one H100.", "r²SCAN+rVV10 points of a first look at a cluster (first steps chosen on PET-OMat-S v1.0.0, corrected to them), in the DFT code, 8 runs (102 atoms): 18 to 45 s each on one H100.", "r²SCAN+rVV10 points that relax a cluster (first steps chosen on PET-OMat-S v1.0.0, corrected to them), in the DFT code, 7 runs (102 atoms): 23 to 34 s each on one H100.", "r²SCAN+rVV10 points that relax a cluster (first steps chosen on PET-MAD-S v1.6.0, corrected to them), in the DFT code, 5 runs (102 atoms): 33 to 60 s each on one H100.", "r²SCAN+rVV10 points that relax a cluster, with the search for lower states (first steps chosen on PET-OMat-S v1.0.0, corrected to them), in the DFT code, 4 runs (102 atoms): 42 to 67 s each on one H100.", "search for a cluster's structures at the lone adatom's depth, on the learned potential PET-MAD-S v1.6.0, 3 runs (102 atoms): 101 to 143 s each on 16 vCPUs (AMD EPYC, Intel Xeon).", "search for a cluster's structures at the lone adatom's depth, on the learned potential PET-OMat-S v1.0.0, 3 runs (102 atoms): 104 to 125 s each on 16 vCPUs (AMD EPYC, Intel Xeon).", "r²SCAN+rVV10 points that relax a cluster, with the search for lower states (first steps chosen on PET-MAD-S v1.6.0, corrected to them), in the DFT code (102 atoms): 126 s on one H100.", "PBEsol points that relax a cluster, with the search for lower states (first steps chosen on PET-MAD-S v1.6.0, corrected to them), in the DFT code (102 atoms): 37 s on one H100.", "rev-vdW-DF2 points that relax a cluster, with the search for lower states (first steps chosen on PET-MAD-S v1.6.0, corrected to them), in the DFT code (102 atoms): 118 s on one H100.", "r²SCAN+rVV10 single points of a cluster lifted off its slab, with the search for lower states, in the DFT code, 2 runs (3 atoms): 31 to 36 s each on one H100.", "PBEsol points that relax a cluster, with the search for lower states (first steps chosen on PET-OMat-S v1.0.0, corrected to them), in the DFT code (102 atoms): 40 s on one H100.", "rev-vdW-DF2 points that relax a cluster, with the search for lower states (first steps chosen on PET-OMat-S v1.0.0, corrected to them), in the DFT code (102 atoms): 41 s on one H100."]}